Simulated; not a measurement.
{"material": "P2₁/c Pt₅Se₄(001) on C2/m Gd₃BiO₃(100)", "family": "metals on semiconductors and insulators", "design": {"substrate": "Gd3BiO3", "film": "Pt5Se4", "fit": 1}, "method": "One abrupt interface between two stoichiometric slabs in vacuum, at 0 K, with the film strained to the substrate. Indices are on the axes of each space group's standard setting. Each crystal was relaxed beforehand in r²SCAN+rVV10 in VASP. The learned potential PET-MAD ranked its faces and endings, and with D3 chose the arrangement, and but for magnetic metals and some other magnets set the film's thinning and inner displacements and each slab's far face, which DFT holds as they are. r²SCAN+rVV10 in our DFT code (PAW, 480 eV, dipole correction) relaxed up to 6 Å on each side of the interface, and the same atoms of each slab alone, for up to three pairs of endings. The values are those of the pair with the highest work of separation less the cost of its two cuts, which is the potential's less what the bare slabs gain in DFT. Band edges are those of the unstrained bulk crystals in HSE06, plus any spin–orbit shift from r²SCAN in VASP, lined up by the atoms' potentials in each slab's middle, and followed to the interface along any field there.", "check_against_measurements": {"summary": "The barriers were compared with published measurements on 249 pairs, whatever face was measured and with a pair's two barriers related by its measured gap, and were 0.45 eV off for electrons and 0.53 for holes (root mean square), with the largest misses on wide gaps. Their differences between two substrates under one metal beat predicting none, though for electrons only narrowly without the gaps of over 5 eV, but those between two metals on one substrate didn't: they were 0.44 eV off against 0.38, though 70% of those measured at 0.2 eV or more had the right sign. The works were compared with those of 62 pairs, mostly from liquid drops on ceramics or glass and then raised by 28% (the median by which the solid metals' calculated surface energies exceed their liquids' measured surface tensions), and were 0.76 J/m² too high on average, most of all on nitrides, SiC and diamond, and their differences were worse than predicting none (1.04 against 0.54 J/m²). The dipole is unchecked. Where two metals' barriers were calculated to differ by 0.65 eV or more, the measured difference was typically a third of that, so a ranking of metals is the calculation's, and may not hold in real contacts. The 25 electron barriers that were calculated at 0.6 eV or less, with 1.5 eV or more for holes, were 0.5 eV too low on average. About a fifth of the library was added after this comparison: most of its magnets, ordered alloys and semimetals, every crystal of over 24 atoms, and those with Pr, Nd or a noble gas. Eleven electron barriers with those metals, seven of them Cr's, were then 0.77 eV off, or 0.43 without Cr on BN, which was 2.2 eV too low. Three more were stopped unfinished.", "properties": {"electron barrier": {"bar": "missed, with an error in a change of substrate of 0.63 eV, against a bar of 0.40 and 1.31 for predicting no change", "least_change_taken_as_resolved": "0.65 eV"}, "hole barrier": {"bar": "missed, with an error in a change of substrate of 0.80 eV, against a bar of 0.40 and 1.71 for predicting no change", "least_change_taken_as_resolved": "0.8 eV"}}, "failed": {"a barrier's change between two metals on one substrate": "an error of 0.44 eV, against a bar of 0.40 and 0.38 for predicting no change", "work of separation": "an error in a change of 1.04 J/m², against a bar of 0.45 and 0.54 for predicting no change"}}, "known_limit": "Against measurements of liquid metals on crystals with a gap, this method's works of separation did worse than predicting no change. They are those of ideal, clean faces, and can be many times the measured ones, above all on diamond, SiC and nitrides. Where our DFT code holds a lanthanide's 4f shell in the core, it uses pslibrary's PAW files with an added f projector. That projector was set by agreement with VASP, so a repeat in VASP isn't wholly independent.", "warnings": ["Spin–orbit coupling may close or invert Gd₃BiO₃'s gap, which these edges don't allow for, so they may be out by a few tenths of an eV.", "The 4f electrons of Gd are held in the core, as for a trivalent atom, by pslibrary's PAW files with an added f projector that was set by agreement with VASP.", "Nothing tests how far the two crystals would react in time, or whether this interface could be grown. Other faces, endings or oxygen contents can give very different values."], "caution": "Some of these results are doubtful; see the notes after them.", "substrate": {"formula": "Gd3BiO3", "space_group": "C2/m", "lattice_lengths_A": [13.196, 3.935, 11.794], "face": "(100)", "cells_in_the_ending": 1, "outer_planes_before_relaxing": "O, Gd₂Bi at 0.7 Å, GdO at 1.1 Å, O at 1.5 Å", "on_the_relaxed_bare_face": "each element's outermost atom lies at a depth of 0.0 Å for O, 0.4 Å for Bi and 0.7 Å for Gd", "hse06_gap_eV": 0.62, "r2scan_rvv10_gap_without_spin_orbit_coupling_eV": 0.48, "spin_orbit_coupling_included": true, "bare_ionisation_energy_eV": 2.56, "bare_electron_affinity_eV": 1.94}, "film": {"formula": "Pt5Se4", "space_group": "P2_1/c", "lattice_lengths_A": [6.603, 4.636, 11.174], "face": "(001)", "cells_in_the_ending": 1, "outer_planes_before_relaxing": "Pt, Se₂ at 0.3 Å, Pt₃ at 1.9 Å", "on_the_relaxed_bare_face": "each element's outermost atom lies at a depth of 0.0 Å for Se and 0.1 Å for Pt", "note": "The lattice lengths are the unstrained crystal's, and the bare levels the strained film's.", "bare_work_function_eV": 5.34}, "fit": "3 cells of Pt₅Se₄(001) on 2 of Gd₃BiO₃(100), with [1-10] along [010], in 92.8 Å² and 193 atoms; the film is strained by +3.6% and −2.5% in the plane and −0.6% along its normal", "values": {"electron_barrier_eV": 1.03, "hole_barrier_eV": -0.41, "work_of_separation_J_per_m2": 1.55, "shortest_distance_across_A": 2.3, "interface_dipole_eV": 2.37}, "standard_errors": {"electron_barrier_eV": 0.41, "hole_barrier_eV": 0.41, "interface_dipole_eV": 0.41}, "definitions": {"electron_barrier_eV": "The substrate's conduction edge less the Fermi level.", "hole_barrier_eV": "The Fermi level less the substrate's valence edge.", "work_of_separation_J_per_m2": "The energy to part the interface into two relaxed slabs, with the film still strained.", "shortest_distance_across_A": "The shortest distance between an atom of the substrate and one of the film.", "interface_dipole_eV": "How far joining raises the film's levels against the substrate's, from where a common vacuum level puts them.", "standard_errors": "Rough allowances for tied endings, a field in a slab, charge in r²SCAN's bands or a semimetal's gap on the k-mesh. They aren't statistical, and leave out the method's own error."}, "search": ["the learned potential PET-MAD, with D3's dispersion, relaxed 32 placings, and has a work of separation of 1.67 J/m² for this one", "Gd₃BiO₃ ends, before relaxing and in one cell of its face, in O, Gd₂Bi at 0.7 Å, GdO at 1.1 Å, O at 1.5 Å", "Pt₅Se₄ ends, before relaxing and in one cell of its face, in Pt, Se₂ at 0.3 Å, Pt₃ at 1.9 Å", "the potential has no spin, and was given Y in place of Gd"], "other_endings": [], "bonding": "shortest distance across 2.30 Å (Pt–O, the film's atom first); contacts within 1.17 times their covalent radii and 0.7 Å of both atoms' shortest: Pt–O 1.1 per nm² at 2.30 Å, Pt–Bi 2.2 per nm² at 2.81–3.24 Å, Se–Gd 6.5 per nm² at 2.88–3.12 Å, Pt–Gd 3.2 per nm² at 3.00–3.61 Å", "structure": {"cell_A": [[7.869, 0.0, 0.0], [0.0, 11.794, 0.0], [0.0, 0.0, 51.2]], "symbols": "O Bi Gd Gd Gd O O O O Gd Gd Gd Bi O O Bi Gd Gd Gd O O O O Gd Gd Gd Bi O O Bi Gd Gd Gd O O O O Gd Gd Gd Bi O O Bi Gd Gd Gd O O O O Gd Gd Gd Bi O O Bi Gd Gd Gd O O O O Gd Gd Gd Bi O O Bi Gd Gd Gd O O O O Gd Gd Gd Bi O O Bi Gd Gd Gd O O O O Gd Gd Gd Bi O O Bi Gd Gd Gd O O O O Gd Gd Gd Bi O Pt Se Se Pt Pt Pt Se Se Pt Pt Se Se Pt Pt Pt Se Se Pt Pt Se Se Pt Pt Pt Se Se Pt Pt Se Se Pt Pt Pt Se Se Pt Pt Se Se Pt Pt Pt Se Se Pt Pt Se Se Pt Pt Pt Se Se Pt Pt Se Se Pt Pt Pt Se Se Pt Pt Se Se Pt Pt Pt Se Se Pt Pt Se Se Pt Pt Pt Se Se Pt", "substrate_atoms": 112, "positions_from_the_learned_potential_A": [[3.93, 2.96, 6.88], [1.96, 8.06, 7.09], [7.87, 5.14, 7.5], [7.87, 10.63, 7.56], [1.97, 2.32, 7.68], [1.96, 11.75, 7.83], [1.97, 4.48, 8.21], [3.93, 5.83, 9.6], [7.87, 10.35, 9.76], [7.87, 7.99, 9.91], [1.96, 11.49, 10.25], [1.97, 5.07, 10.39], [0.0, 2.2, 10.37], [1.97, 7.56, 10.98], [1.97, 11.38, 12.44], [3.93, 4.95, 13.1], [1.97, 2.1, 13.12], [1.97, 7.51, 13.21], [0.0, 10.92, 13.48], [3.93, 8.6, 13.57], [0.0, 1.31, 13.91], [1.97, 2.69, 15.31], [1.97, 7.19, 15.65], [1.97, 4.87, 15.74], [3.93, 8.28, 16.01], [3.93, 1.89, 16.1], [1.97, 10.84, 16.12], [0.0, 4.41, 16.78], [3.93, 8.22, 18.24], [1.97, 1.79, 18.89], [0.0, 10.74, 18.91], [0.0, 4.35, 19.0], [1.97, 7.76, 19.28], [1.97, 5.45, 19.36], [1.97, 9.94, 19.7], [3.93, 11.33, 21.1], [0.0, 4.03, 21.44], [0.0, 1.71, 21.53], [1.97, 5.12, 21.8], [1.97, 10.53, 21.89], [0.0, 7.68, 21.91], [1.97, 1.25, 22.57], [1.98, 5.0, 24.01], [3.94, 10.4, 24.63], [1.98, 7.52, 24.67], [1.97, 1.17, 24.84], [0.01, 4.59, 25.08], [3.93, 2.27, 25.29], [7.86, 6.76, 25.35], [2.0, 8.18, 26.74], [1.97, 0.88, 27.13], [1.98, 10.33, 27.47], [3.99, 1.8, 27.69], [3.89, 7.43, 27.59], [1.9, 4.67, 27.81], [7.86, 9.64, 27.91], [7.87, 2.96, 6.88], [5.9, 8.06, 7.09], [3.93, 5.14, 7.5], [3.93, 10.63, 7.56], [5.9, 2.32, 7.68], [5.9, 11.75, 7.83], [5.9, 4.48, 8.21], [7.87, 5.83, 9.6], [3.93, 10.35, 9.76], [3.93, 7.99, 9.91], [5.9, 11.49, 10.25], [5.9, 5.07, 10.39], [3.93, 2.2, 10.37], [5.9, 7.56, 10.98], [5.9, 11.38, 12.44], [7.87, 4.95, 13.1], [5.9, 2.1, 13.12], [5.9, 7.51, 13.21], [3.93, 10.92, 13.48], [7.87, 8.6, 13.57], [3.93, 1.31, 13.91], [5.9, 2.69, 15.31], [5.9, 7.19, 15.65], [5.9, 4.87, 15.74], [7.87, 8.28, 16.01], [7.87, 1.89, 16.1], [5.9, 10.84, 16.12], [3.93, 4.41, 16.78], [7.87, 8.22, 18.24], [5.9, 1.79, 18.89], [3.93, 10.74, 18.91], [3.93, 4.35, 19.0], [5.9, 7.76, 19.28], [5.9, 5.45, 19.36], [5.9, 9.94, 19.7], [7.87, 11.33, 21.1], [3.93, 4.03, 21.44], [3.93, 1.71, 21.53], [5.9, 5.12, 21.8], [5.9, 10.53, 21.89], [3.93, 7.68, 21.91], [5.9, 1.25, 22.57], [5.89, 4.99, 24.02], [7.87, 10.4, 24.59], [5.88, 7.54, 24.69], [5.92, 1.18, 24.82], [3.92, 4.55, 25.11], [0.02, 2.29, 25.26], [3.94, 6.71, 25.4], [5.84, 8.13, 26.8], [5.95, 0.83, 27.08], [5.87, 10.31, 27.49], [7.87, 1.92, 27.64], [0.01, 7.52, 27.5], [5.95, 4.58, 27.79], [3.92, 9.56, 28.21], [1.99, 8.29, 44.3], [4.37, 8.28, 44.32], [2.21, 0.42, 44.18], [4.62, 10.17, 42.69], [2.01, 10.33, 42.62], [7.26, 10.25, 42.69], [1.8, 8.26, 41.19], [7.52, 0.41, 41.16], [2.03, 0.45, 40.82], [3.35, 8.3, 39.15], [6.74, 9.89, 38.86], [2.57, 10.63, 38.8], [5.09, 8.94, 37.26], [1.6, 7.6, 37.25], [0.73, 10.2, 37.24], [3.25, 8.52, 35.7], [1.7, 1.39, 35.65], [2.47, 10.84, 35.36], [3.8, 6.89, 33.7], [0.92, 10.77, 33.37], [4.03, 10.86, 33.29], [1.16, 0.99, 31.92], [3.86, 8.85, 31.88], [1.27, 8.86, 31.72], [3.76, 6.89, 30.42], [1.5, 10.91, 30.26], [3.9, 11.02, 29.98], [4.61, 0.43, 44.3], [7.0, 0.42, 44.32], [4.84, 4.35, 44.18], [7.24, 2.31, 42.69], [4.64, 2.46, 42.62], [2.02, 2.38, 42.69], [4.42, 0.4, 41.19], [2.28, 4.35, 41.16], [4.66, 4.38, 40.82], [5.97, 0.44, 39.15], [1.49, 2.03, 38.86], [5.19, 2.76, 38.8], [7.72, 1.07, 37.26], [4.22, 11.54, 37.25], [3.35, 2.34, 37.24], [5.88, 0.66, 35.7], [4.33, 5.32, 35.65], [5.09, 2.98, 35.36], [6.41, 10.85, 33.7], [3.52, 2.95, 33.39], [6.63, 3.08, 33.29], [3.83, 4.93, 31.89], [6.42, 1.07, 31.88], [3.81, 1.03, 31.8], [6.29, 10.97, 30.35], [3.99, 2.95, 30.27], [6.37, 2.95, 30.01], [7.24, 4.36, 44.3], [1.75, 4.35, 44.32], [7.46, 8.28, 44.18], [1.99, 6.24, 42.69], [7.26, 6.4, 42.62], [4.64, 6.32, 42.69], [7.04, 4.33, 41.19], [4.9, 8.28, 41.16], [7.28, 8.32, 40.82], [0.72, 4.37, 39.15], [4.12, 5.96, 38.86], [7.82, 6.7, 38.8], [2.47, 5.01, 37.26], [6.85, 3.67, 37.25], [5.97, 6.27, 37.24], [0.63, 4.59, 35.7], [6.95, 9.25, 35.65], [7.72, 6.91, 35.36], [1.14, 2.95, 33.72], [6.19, 6.98, 33.34], [1.42, 6.88, 33.25], [6.48, 8.95, 31.82], [1.19, 4.84, 31.86], [6.49, 5.05, 31.8], [0.91, 2.87, 30.36], [6.86, 6.99, 30.2], [1.4, 6.84, 30.0]], "relaxed_positions_A": [[3.93, 2.96, 6.88], [1.96, 8.06, 7.09], [7.87, 5.14, 7.5], [7.87, 10.63, 7.56], [1.97, 2.32, 7.68], [1.96, 11.75, 7.83], [1.97, 4.48, 8.21], [3.93, 5.83, 9.6], [7.87, 10.35, 9.76], [7.87, 7.99, 9.91], [1.96, 11.49, 10.25], [1.97, 5.07, 10.39], [0.0, 2.2, 10.37], [1.97, 7.56, 10.98], [1.97, 11.38, 12.44], [3.93, 4.95, 13.1], [1.97, 2.1, 13.12], [1.97, 7.51, 13.21], [0.0, 10.92, 13.48], [3.93, 8.6, 13.57], [0.0, 1.31, 13.91], [1.97, 2.69, 15.31], [1.97, 7.19, 15.65], [1.97, 4.87, 15.74], [3.93, 8.28, 16.01], [3.93, 1.89, 16.1], [1.97, 10.84, 16.12], [0.0, 4.41, 16.78], [3.93, 8.22, 18.24], [1.97, 1.79, 18.89], [0.0, 10.74, 18.91], [0.0, 4.35, 19.0], [1.97, 7.76, 19.28], [1.97, 5.45, 19.36], [1.97, 9.94, 19.7], [3.93, 11.33, 21.1], [0.0, 4.03, 21.44], [0.0, 1.71, 21.53], [1.97, 5.12, 21.8], [1.97, 10.53, 21.89], [0.0, 7.68, 21.91], [1.97, 1.25, 22.57], [1.98, 4.96, 24.02], [3.94, 10.42, 24.69], [1.98, 7.58, 24.67], [1.97, 1.14, 24.85], [0.01, 4.58, 25.04], [3.93, 2.26, 25.35], [7.85, 6.76, 25.39], [2.0, 8.18, 26.79], [1.96, 0.89, 27.19], [1.97, 10.33, 27.5], [3.96, 1.81, 27.7], [3.91, 7.41, 27.64], [1.93, 4.66, 27.85], [7.85, 9.62, 28.04], [7.87, 2.96, 6.88], [5.9, 8.06, 7.09], [3.93, 5.14, 7.5], [3.93, 10.63, 7.56], [5.9, 2.32, 7.68], [5.9, 11.75, 7.83], [5.9, 4.48, 8.21], [7.87, 5.83, 9.6], [3.93, 10.35, 9.76], [3.93, 7.99, 9.91], [5.9, 11.49, 10.25], [5.9, 5.07, 10.39], [3.93, 2.2, 10.37], [5.9, 7.56, 10.98], [5.9, 11.38, 12.44], [7.87, 4.95, 13.1], [5.9, 2.1, 13.12], [5.9, 7.51, 13.21], [3.93, 10.92, 13.48], [7.87, 8.6, 13.57], [3.93, 1.31, 13.91], [5.9, 2.69, 15.31], [5.9, 7.19, 15.65], [5.9, 4.87, 15.74], [7.87, 8.28, 16.01], [7.87, 1.89, 16.1], [5.9, 10.84, 16.12], [3.93, 4.41, 16.78], [7.87, 8.22, 18.24], [5.9, 1.79, 18.89], [3.93, 10.74, 18.91], [3.93, 4.35, 19.0], [5.9, 7.76, 19.28], [5.9, 5.45, 19.36], [5.9, 9.94, 19.7], [7.87, 11.33, 21.1], [3.93, 4.03, 21.44], [3.93, 1.71, 21.53], [5.9, 5.12, 21.8], [5.9, 10.53, 21.89], [3.93, 7.68, 21.91], [5.9, 1.25, 22.57], [5.89, 4.95, 24.03], [7.87, 10.41, 24.66], [5.88, 7.61, 24.67], [5.91, 1.16, 24.85], [3.93, 4.56, 25.08], [0.02, 2.27, 25.32], [3.95, 6.73, 25.43], [5.85, 8.14, 26.83], [5.93, 0.86, 27.17], [5.88, 10.31, 27.5], [7.87, 1.92, 27.66], [0.01, 7.48, 27.56], [5.96, 4.58, 27.82], [3.93, 9.54, 28.32], [2.0, 8.32, 44.44], [4.39, 8.31, 44.47], [2.23, 0.45, 44.33], [4.63, 10.2, 42.84], [2.03, 10.35, 42.77], [7.28, 10.27, 42.84], [1.81, 8.29, 41.34], [7.54, 0.44, 41.31], [2.05, 0.48, 40.97], [3.36, 8.33, 39.29], [6.75, 9.92, 39.01], [2.58, 10.65, 38.94], [5.11, 8.96, 37.41], [1.61, 7.63, 37.4], [0.74, 10.23, 37.39], [3.27, 8.54, 35.85], [1.72, 1.41, 35.8], [2.48, 10.87, 35.51], [3.84, 6.91, 33.82], [0.95, 10.77, 33.5], [4.03, 10.88, 33.44], [1.14, 0.99, 32.06], [3.86, 8.89, 32.01], [1.26, 8.86, 31.84], [3.76, 6.92, 30.54], [1.46, 10.92, 30.35], [3.87, 10.99, 30.11], [4.63, 0.46, 44.44], [7.01, 0.44, 44.47], [4.85, 4.38, 44.33], [7.25, 2.34, 42.84], [4.65, 2.49, 42.77], [2.03, 2.41, 42.84], [4.43, 0.42, 41.34], [2.29, 4.37, 41.31], [4.67, 4.41, 40.97], [5.98, 0.47, 39.29], [1.51, 2.06, 39.01], [5.21, 2.79, 38.94], [7.73, 1.1, 37.41], [4.24, 11.56, 37.4], [3.36, 2.37, 37.39], [5.89, 0.68, 35.85], [4.34, 5.35, 35.8], [5.11, 3.0, 35.51], [6.42, 10.89, 33.78], [3.54, 2.95, 33.51], [6.62, 3.11, 33.44], [3.82, 4.93, 32.01], [6.4, 1.14, 31.99], [3.79, 1.02, 31.91], [6.29, 11.04, 30.44], [3.95, 2.95, 30.34], [6.35, 3.0, 30.1], [7.25, 4.39, 44.44], [1.76, 4.38, 44.47], [7.47, 8.31, 44.33], [2.01, 6.27, 42.84], [7.27, 6.42, 42.77], [4.65, 6.34, 42.84], [7.06, 4.35, 41.34], [4.91, 8.3, 41.31], [7.29, 8.34, 40.97], [0.74, 4.4, 39.29], [4.13, 5.99, 39.01], [7.83, 6.72, 38.94], [2.48, 5.03, 37.41], [6.86, 3.7, 37.4], [5.99, 6.3, 37.39], [0.64, 4.61, 35.85], [6.96, 9.28, 35.8], [7.73, 6.93, 35.51], [1.15, 2.97, 33.84], [6.23, 6.98, 33.46], [1.44, 6.88, 33.4], [6.48, 9.0, 31.92], [1.19, 4.86, 31.97], [6.47, 5.08, 31.87], [0.9, 2.87, 30.49], [6.81, 7.03, 30.29], [1.38, 6.86, 30.16]], "largest_force_eV_per_A": 0.046}, "notes_on_the_results": {"warnings": ["Alone, the slab of Gd₃BiO₃ has states deep in its gap, as a face that isn't fully reconstructed does. Its bare levels, the dipole and the work may therefore be far from a real surface's, and so may the line-up where the crystals hardly bond.", "The Fermi level has reached r²SCAN's own valence band, whose carriers hold it back, so the barriers are less sure. The edges are read just behind the relaxed atoms.", "A negative barrier's size isn't reliable, since the edges were corrected after the charge had settled, and the k-mesh misses the band's extremum. It means that there is little or no barrier, and that the other is about the gap."]}, "run_times": ["structure search with the learned potential PET-MAD and D3 (193 atoms): 302 s on 16 vCPUs (AMD EPYC).", "r²SCAN+rVV10 potentials and edges of a bulk crystal in our DFT code (14 atoms): 13 s on 16 vCPUs (Intel Xeon).", "HSE06 band edges of a bulk crystal in our DFT code (14 atoms): 165 s on 16 vCPUs (Intel Xeon).", "r²SCAN+rVV10 relaxation of a slab in our DFT code, 2 runs (112 to 193 atoms): 858 to 4,655 s each on 16 vCPUs (AMD EPYC).", "r²SCAN+rVV10 single point of a slab in our DFT code (193 atoms): 2,785 s on 60 vCPUs (Intel Xeon).", "r²SCAN+rVV10 single point of a slab in our DFT code (112 atoms): 1,026 s on 16 vCPUs (AMD EPYC).", "r²SCAN+rVV10 relaxation of a slab in our DFT code (81 atoms): 144 s on 16 vCPUs (Intel Xeon).", "r²SCAN+rVV10 single point of a slab in our DFT code (81 atoms): 172 s on 16 vCPUs (AMD EPYC)."]}